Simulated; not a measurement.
{"property": "energy of a planar fault in a random alloy", "host": "Au", "host_structure": "fcc", "alloy": "none", "fault": "midpoint of the slip by 1/6[1 1 -2] on (1 1 1)", "series": ["The midpoint of the slip by 1/6[1 1 -2] on (1 1 1) in fcc Au(1−x)Pd(x)", "The midpoint of the slip by 1/6[1 1 -2] on (1 1 1) in fcc Au(1−x)Pt(x)"], "definition": "The energy is the excess over the same cell before it slips, for each unit of area. The midpoint lies at or near the top of the slip's barrier. This is a pure end of the alloys' series, in their cell and settings, which are less converged than those of a pure crystal's own record.", "method": "r²SCAN, with plane waves and PAW, in a leaning periodic cell of 72 atoms with no vacuum, and one fault in its 14 Å. Its volume and atoms were relaxed. After each slip the atoms and the cell's height relaxed again, with each atomic plane's centre held sideways. The plane waves faded out smoothly about a cutoff of 420 eV, with Gaussian smearing of 0.2 eV, and energies are taken to zero width. It was relaxed on 3×3×2 k-points, and its energy is on 5×5×4. The DFT code's search for lower electronic states ran on each final structure, on the coarser mesh, and included magnetic ones. PBEsol and RPBE repeated it as single points on r²SCAN's structures, at 330 and 330 eV. The structures were scaled by 0.990 for PBEsol and 1.018 for RPBE, which brings the pure host to that functional's own volume. There is no spin–orbit coupling, and no vibration or temperature.", "known_errors": "The energy of slip hasn't been checked against measurements. Denser k-meshes moved three metallic alloys' energies by about 2 mJ/m² or less, which is up to a third of a small one. Six pure metals in this short cell were within 3 mJ/m² of their own records, which is 16% for Ag. Dilute cells from different seeds can be alike, and then understate the error. ", "fault_energy_mJ_per_m2": {"r2SCAN": 72.0, "PBEsol": 90.1, "RPBE": 62.4}, "agreement": "The methods agree on the sign. They span 27.7, or 37% of their mean size.", "at_the_fault_r2SCAN": {"on_the_coarser_mesh_mJ_per_m2": 70.8, "expansion_along_the_normal_ang": 0.09, "bonds_across_a_plane": {"Au–Au": {"count": 24.0, "mean_ang": 2.855}}}, "before_the_slip_r2SCAN": {"a_ang": 4.124, "a_over_the_host's": 1.0, "bonds_in_the_cell": {"Au–Au": {"count": 432.0, "mean_ang": 2.916}}, "mean_bader_charges_e": {"Au": 0.0}, "cell_ang": [[8.749, -5.051, 0.0], [0.0, 10.103, 0.0], [0.0, 0.0, 14.288]], "atoms_ang": ["Au 1.458 0.842 1.191", "Au 2.916 3.368 1.191", "Au 4.375 0.842 1.191", "Au 5.833 3.368 1.191", "Au 7.291 0.842 1.191", "Au 0.000 8.419 1.191", "Au 1.458 5.893 1.191", "Au 2.916 -1.684 1.191", "Au 4.375 5.893 1.191", "Au 5.833 -1.684 1.191", "Au 7.291 -4.210 1.191", "Au 0.000 3.368 1.191", "Au 2.916 1.684 3.572", "Au 4.375 4.210 3.572", "Au 5.833 1.684 3.572", "Au 7.291 4.210 3.572", "Au 0.000 6.735 3.572", "Au 1.458 -0.842 3.572", "Au 2.916 6.735 3.572", "Au 4.375 -0.842 3.572", "Au 5.833 -3.368 3.572", "Au 7.291 -0.842 3.572", "Au 0.000 1.684 3.572", "Au 1.458 4.210 3.572", "Au 0.000 0.000 5.953", "Au 1.458 2.526 5.953", "Au 2.916 0.000 5.953", "Au 4.375 2.526 5.953", "Au 5.833 0.000 5.953", "Au 7.291 2.526 5.953", "Au 0.000 5.051 5.953", "Au 1.458 7.577 5.953", "Au 2.916 5.051 5.953", "Au 4.375 -2.526 5.953", "Au 5.833 5.051 5.953", "Au 7.291 -2.526 5.953", "Au 1.458 0.842 8.334", "Au 2.916 3.368 8.334", "Au 4.375 0.842 8.334", "Au 5.833 3.368 8.334", "Au 7.291 0.842 8.334", "Au 0.000 8.419 8.334", "Au 1.458 5.893 8.334", "Au 2.916 -1.684 8.334", "Au 4.375 5.893 8.334", "Au 5.833 -1.684 8.334", "Au 7.291 -4.210 8.334", "Au 0.000 3.368 8.334", "Au 2.916 1.684 10.716", "Au 4.375 4.210 10.716", "Au 5.833 1.684 10.716", "Au 7.291 4.210 10.716", "Au 0.000 6.735 10.716", "Au 1.458 -0.842 10.716", "Au 2.916 6.735 10.716", "Au 4.375 -0.842 10.716", "Au 5.833 -3.368 10.716", "Au 7.291 -0.842 10.716", "Au 0.000 1.684 10.716", "Au 1.458 4.210 10.716", "Au 0.000 0.000 13.097", "Au 1.458 2.526 13.097", "Au 2.916 0.000 13.097", "Au 4.375 2.526 13.097", "Au 5.833 0.000 13.097", "Au 7.291 2.526 13.097", "Au 0.000 5.051 13.097", "Au 1.458 7.577 13.097", "Au 2.916 5.051 13.097", "Au 4.375 -2.526 13.097", "Au 5.833 5.051 13.097", "Au 7.291 -2.526 13.097"]}, "run_times": ["r²SCAN relaxation of the perfect crystal, in the DFT code (1 atoms): 12 s on 8 vCPUs (AMD EPYC).", "r²SCAN relaxation and single point of the perfect alloy, in the DFT code (72 atoms): 286 s on 16 vCPUs (AMD EPYC).", "r²SCAN relaxation and single point of the alloy, slipped on one plane, in the DFT code (72 atoms): 499 s on 16 vCPUs (AMD EPYC).", "PBEsol search for the perfect crystal's volume, in the DFT code (1 atoms): 5 s on 8 vCPUs (AMD EPYC).", "PBEsol single points on r²SCAN's structures, in the DFT code, 2 runs (72 atoms): 107 to 123 s each on 16 vCPUs (AMD EPYC, AMD EPYC 9755).", "RPBE search for the perfect crystal's volume, in the DFT code (1 atoms): 5 s on 8 vCPUs (AMD EPYC).", "RPBE single points on r²SCAN's structures, in the DFT code, 2 runs (72 atoms): 76 to 135 s each on 16 vCPUs (Intel Xeon, Intel Xeon 6975P-C)."]}